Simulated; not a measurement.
{"formula": "Pt3V2S8", "space_group": "Pbam", "property": "Bader charges", "method": {"name": "r²SCAN, with Bader's analysis of the density", "program": "our DFT code", "known_error": "In our tests on over 100 crystals, our DFT code's and VASP's mean charges of an element differed by 0.01 e in the median, and by about 0.3 e at most, in perchlorates, where our DFT code's match a calculation with all the electrons."}, "notes": ["Sites are numbered by element in the order of the structure's list, and are given only where an element's atoms differ by 0.05 e or more.", "A Bader charge is not an oxidation state: in a salt it's usually smaller, and in an alloy it also counts how the atoms share the space.", "Our own script averages the atoms' charges, and gives any maximum of the density on a bond between two like atoms of a non-metal or metalloid to those atoms.", "The values leave out spin–orbit coupling."], "caution": "The crystal's structure or ground state is in some doubt; see the notes after the results.", "values": {"mean_charges_e": {"Pt": 0.25, "V": 1.57, "S": -0.49}, "charges_of_unlike_sites_e": {"S1": -0.58, "S2": -0.6, "S3": -0.38, "S4": -0.39}, "mean_basin_volumes_Å3": {"Pt": 18.0, "V": 8.6, "S": 22.4}}, "structure": {"cell": {"a": 10.292, "b": 14.273, "c": 3.407}, "sites": [["Pt", "2a", 0, 0, 0], ["Pt", "4g", 0.1333, 0.2739, 0], ["V", "4h", 0.2033, 0.8736, 0.5], ["S", "4g", 0.0412, 0.8413, 0], ["S", "4g", 0.2252, 0.9925, 0], ["S", "4h", 0.0691, 0.3757, 0.5], ["S", "4h", 0.2383, 0.7112, 0.5]], "relaxed_in": "r²SCAN", "starting_structure": "a guess, made by putting other elements into another crystal's structure, and relaxing or resizing it with learned potentials"}, "ground_state": {"method": "r²SCAN", "program": "our DFT code", "energy_above_hull_meV_per_atom": 50, "magnetic_order": "none"}, "notes_on_the_results": {"notes": ["The remaining notes are on the crystal's structure and ground state.", "In r²SCAN, a gap as narrow as this crystal's is often half the real one, or less."]}, "run_times": {"this_property": ["Our DFT code, r²SCAN single point with Bader charges (26 atoms, 84 k-points): 24 s on 16 vCPUs (AMD EPYC)."]}}